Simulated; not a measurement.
{"formula": "Mn5Al", "space_group": "Cmmm", "property": "Bader charges", "method": {"name": "r²SCAN, with Bader's analysis of the density", "program": "our DFT code", "known_error": "In our tests on over 100 crystals, our DFT code's and VASP's mean charges of an element differed by 0.01 e in the median, and by about 0.3 e at most, in perchlorates, where our DFT code's match a calculation with all the electrons."}, "notes": ["Sites are numbered by element in the order of the structure's list, and are given only where an element's atoms differ by 0.05 e or more.", "A Bader charge is not an oxidation state: in a salt it's usually smaller, and in an alloy it also counts how the atoms share the space.", "Our own script averages the atoms' charges, and gives any maximum of the density on a bond between two like atoms of a non-metal or metalloid to those atoms.", "Electrons between the atoms, as in an electride, count as an atom's unless the density has a maximum there.", "The remaining notes are on the crystal's structure and ground state.", "r²SCAN can give a metal moments that are too large, or that the real one lacks, and can choose the wrong order.", "r²SCAN's large moments on Mn made several metals' volumes over 5% too large in our tests."], "caution": "The crystal's structure or ground state is in some doubt; see the notes after the results.", "structure": {"cell": {"a": 4.358, "b": 9.27, "c": 4.367}, "sites": [["Mn", "2a", 0, 0, 0], ["Mn", "4i", 0, 0.3326, 0], ["Mn", "4j", 0, 0.1732, 0.5], ["Al", "2c", 0.5, 0, 0.5]], "relaxed_in": "r²SCAN", "starting_structure": "a guess, made by putting other elements into a known structure and scaling its cell"}, "values": {"mean_charges_e": {"Mn": -0.04, "Al": 0.18}, "charges_of_unlike_sites_e": {"Mn1": 0.05, "Mn2": -0.08, "Mn3": -0.04}, "mean_basin_volumes_Å3": {"Mn": 14.8, "Al": 14.3}}, "ground_state": {"method": "r²SCAN", "program": "our DFT code", "energy_above_hull_meV_per_atom": 17, "magnetic_order": "antiferromagnetic"}, "notes_on_the_results": {"notes": ["The remaining notes are on the crystal's structure and ground state.", "The crystal's relaxation moved far from the starting structure."]}, "run_times": {"this_property": ["Our DFT code, r²SCAN single point with Bader charges (12 atoms, 486 k-points, spin-polarised): 20 s on 16 vCPUs (AMD EPYC)."]}}